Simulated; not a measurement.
{"material": "Cmcm TiSi₂(021) on F-43m SiGe(110)", "family": "metals on semiconductors and insulators", "design": {"substrate": "SiGe", "film": "TiSi2 Cmcm", "fit": 1}, "method": "One abrupt interface between two stoichiometric slabs in vacuum, at 0 K, with the film strained to the substrate. Indices are on the axes of each space group's standard setting. Each crystal was relaxed beforehand in r²SCAN+rVV10 in VASP. The learned potential PET-MAD ranked its faces and endings, and with D3 chose the arrangement, and but for magnetic metals and some other magnets set the film's thinning and inner displacements and each slab's far face, which DFT holds as they are. r²SCAN+rVV10 in our DFT code (PAW, 480 eV, dipole correction) relaxed up to 6 Å on each side of the interface, and the same atoms of each slab alone, for up to three pairs of endings. The values are those of the pair with the highest work of separation less the cost of its two cuts, which is the potential's less what the bare slabs gain in DFT. Band edges are those of the unstrained bulk crystals in HSE06, plus any spin–orbit shift from r²SCAN in VASP, lined up by the atoms' potentials in each slab's middle, and followed to the interface along any field there.", "check_against_measurements": {"summary": "The barriers were compared with published measurements on 249 pairs, whatever face was measured and with a pair's two barriers related by its measured gap, and were 0.45 eV off for electrons and 0.53 for holes (root mean square), with the largest misses on wide gaps. Their differences between two substrates under one metal beat predicting none, though for electrons only narrowly without the gaps of over 5 eV, but those between two metals on one substrate didn't: they were 0.44 eV off against 0.38, though 70% of those measured at 0.2 eV or more had the right sign. The works were compared with those of 62 pairs, mostly from liquid drops on ceramics or glass and then raised by 28% (the median by which the solid metals' calculated surface energies exceed their liquids' measured surface tensions), and were 0.76 J/m² too high on average, most of all on nitrides, SiC and diamond, and their differences were worse than predicting none (1.04 against 0.54 J/m²). The dipole is unchecked. Where two metals' barriers were calculated to differ by 0.65 eV or more, the measured difference was typically a third of that, so a ranking of metals is the calculation's, and may not hold in real contacts. The 25 electron barriers that were calculated at 0.6 eV or less, with 1.5 eV or more for holes, were 0.5 eV too low on average. About a fifth of the library was added after this comparison: most of its magnets, ordered alloys and semimetals, every crystal of over 24 atoms, and those with Pr, Nd or a noble gas. Eleven electron barriers with those metals, seven of them Cr's, were then 0.77 eV off, or 0.43 without Cr on BN, which was 2.2 eV too low. Three more were stopped unfinished.", "properties": {"electron barrier": {"bar": "missed, with an error in a change of substrate of 0.63 eV, against a bar of 0.40 and 1.31 for predicting no change", "least_change_taken_as_resolved": "0.65 eV"}, "hole barrier": {"bar": "missed, with an error in a change of substrate of 0.80 eV, against a bar of 0.40 and 1.71 for predicting no change", "least_change_taken_as_resolved": "0.8 eV"}}, "failed": {"a barrier's change between two metals on one substrate": "an error of 0.44 eV, against a bar of 0.40 and 0.38 for predicting no change", "work of separation": "an error in a change of 1.04 J/m², against a bar of 0.45 and 0.54 for predicting no change"}}, "known_limit": "Against measurements of liquid metals on crystals with a gap, this method's works of separation did worse than predicting no change. They are those of ideal, clean faces, and can be many times the measured ones, above all on diamond, SiC and nitrides. Our DFT code often warns that a k-mesh, which is shifted off Γ, lacks the crystal's symmetry. For 107 bulk crystals with that warning, the HSE06 gaps were within 0.1 eV of VASP's. Its effect on the slabs is untested.", "warnings": ["Nothing tests how far the two crystals would react in time, or whether this interface could be grown. Other faces, endings or oxygen contents can give very different values."], "caution": "Some of these results are doubtful; see the notes after them.", "substrate": {"formula": "SiGe", "space_group": "F-43m", "lattice_lengths_A": [5.53, 5.53, 5.53], "face": "(110)", "cells_in_the_ending": 1, "outer_planes_before_relaxing": "SiGe, SiGe at 2.0 Å", "on_the_relaxed_bare_face": "each element's outermost atom lies at a depth of 0.0 Å for Ge and 0.8 Å for Si", "hse06_gap_eV": 1.01, "r2scan_rvv10_gap_without_spin_orbit_coupling_eV": 0.72, "spin_orbit_coupling_included": true, "bare_ionisation_energy_eV": 5.16, "bare_electron_affinity_eV": 4.15}, "film": {"formula": "TiSi2", "space_group": "Cmcm", "lattice_lengths_A": [3.522, 13.501, 3.563], "face": "(021)", "cells_in_the_ending": 1, "outer_planes_before_relaxing": "Si, Si at 0.4 Å, Ti₂ at 1.2 Å, Si at 1.9 Å", "on_the_relaxed_bare_face": "each element's outermost atom lies at a depth of 0.0 Å for Si and 1.0 Å for Ti", "note": "The lattice lengths are the unstrained crystal's, and the bare levels the strained film's.", "bare_work_function_eV": 5.0}, "fit": "3 cells of TiSi₂(021) on 4 of SiGe(110), with [3-12] along [1-1-1], in 86.5 Å² and 176 atoms; the film is strained by +4.7% and +2.5% in the plane and −1.6% along its normal", "values": {"electron_barrier_eV": 0.61, "hole_barrier_eV": 0.4, "work_of_separation_J_per_m2": 2.02, "shortest_distance_across_A": 2.3, "interface_dipole_eV": 0.25}, "standard_errors": {}, "definitions": {"electron_barrier_eV": "The substrate's conduction edge less the Fermi level.", "hole_barrier_eV": "The Fermi level less the substrate's valence edge.", "work_of_separation_J_per_m2": "The energy to part the interface into two relaxed slabs, with the film still strained.", "shortest_distance_across_A": "The shortest distance between an atom of the substrate and one of the film.", "interface_dipole_eV": "How far joining raises the film's levels against the substrate's, from where a common vacuum level puts them."}, "search": ["the learned potential PET-MAD, with D3's dispersion, relaxed 32 placings, and has a work of separation of 2.20 J/m² for this one", "SiGe ends, before relaxing and in one cell of its face, in SiGe, SiGe at 2.0 Å", "TiSi₂ ends, before relaxing and in one cell of its face, in Si, Si at 0.4 Å, Ti₂ at 1.2 Å, Si at 1.9 Å", "the far face of SiGe, away from the interface, is capped with hydrogen, which the count of atoms includes"], "other_endings": [], "bonding": "shortest distance across 2.30 Å (Si–Si, the film's atom first); contacts within 1.17 times their covalent radii and 0.7 Å of both atoms' shortest: Si–Si 4.6 per nm² at 2.30–2.48 Å, Si–Ge 4.6 per nm² at 2.36–2.46 Å, Ti–Si 4.6 per nm² at 2.55–3.06 Å, Ti–Ge 3.5 per nm² at 2.72–3.13 Å", "structure": {"cell_A": [[7.821, 5.53, 0.0], [-7.821, 5.53, 0.0], [0.0, 0.0, 50.4]], "symbols": "Ge Si Ge Si Ge Si Ge Si Ge Si Ge Si Ge Si Ge Si Ge Si Ge Si Ge Si Ge Si H H Ge Si Ge Si Ge Si Ge Si Ge Si Ge Si Ge Si Ge Si Ge Si Ge Si Ge Si Ge Si H H Ge Si Ge Si Ge Si Ge Si Ge Si Ge Si Ge Si Ge Si Ge Si Ge Si Ge Si Ge Si H H Ge Si Ge Si Ge Si Ge Si Ge Si Ge Si Ge Si Ge Si Ge Si Ge Si Ge Si Ge Si H H Si Si Ti Ti Si Si Si Si Ti Ti Si Si Si Si Ti Ti Si Si Si Si Ti Ti Si Si Si Si Ti Ti Si Si Si Si Ti Ti Si Si Si Si Ti Ti Si Si Si Si Ti Ti Si Si Si Si Ti Ti Si Si Si Si Ti Ti Si Si Si Si Ti Ti Si Si Si Si Ti Ti Si Si", "substrate_atoms": 104, "positions_from_the_learned_potential_A": [[-1.95, 8.28, 8.59], [0.01, 6.93, 8.58], [-3.9, 5.53, 10.51], [5.87, 4.15, 10.51], [-1.95, 8.3, 12.47], [-3.91, 6.91, 12.47], [-3.91, 5.53, 14.42], [-1.96, 9.68, 14.42], [-1.96, 8.3, 16.38], [-3.91, 6.91, 16.38], [3.91, 5.53, 18.33], [5.87, 4.15, 18.33], [-1.96, 8.3, 20.29], [-3.91, 6.91, 20.29], [-3.91, 5.53, 22.24], [5.87, 4.15, 22.24], [-1.96, 8.3, 24.2], [-3.91, 6.91, 24.2], [-3.91, 5.52, 26.12], [-1.95, 9.64, 26.21], [-1.89, 8.31, 28.23], [-3.87, 6.95, 28.01], [-3.89, 5.45, 29.84], [-1.41, 9.45, 30.33], [-1.95, 9.17, 7.34], [0.01, 6.05, 7.37], [1.96, 2.75, 8.59], [-3.9, 6.93, 8.58], [-7.81, 5.53, 10.51], [1.96, 4.15, 10.51], [1.96, 2.77, 12.47], [0.0, 1.38, 12.47], [0.0, 0.0, 14.42], [1.96, 4.15, 14.42], [1.96, 2.77, 16.38], [-0.0, 1.38, 16.38], [-0.0, 5.53, 18.33], [1.96, 4.15, 18.33], [1.96, 2.77, 20.29], [0.0, 1.38, 20.29], [0.0, 0.0, 22.24], [1.96, 4.15, 22.24], [1.96, 2.77, 24.2], [0.0, 1.38, 24.2], [-0.01, 11.03, 26.11], [1.95, 4.17, 26.14], [1.99, 2.73, 28.04], [0.01, 1.42, 27.98], [-0.03, 0.32, 30.03], [2.1, 3.75, 30.18], [1.96, 3.64, 7.34], [-3.9, 6.05, 7.37], [1.96, 8.28, 8.59], [3.92, 6.93, 8.58], [0.01, 5.53, 10.51], [-5.86, 4.15, 10.51], [1.96, 8.3, 12.47], [0.0, 6.91, 12.47], [0.0, 5.53, 14.42], [1.96, 9.68, 14.42], [1.96, 8.3, 16.38], [0.0, 6.91, 16.38], [-0.0, 11.06, 18.33], [1.96, 9.68, 18.33], [1.96, 8.3, 20.29], [0.0, 6.91, 20.29], [0.0, 5.53, 22.24], [1.96, 9.68, 22.24], [1.96, 8.3, 24.2], [0.0, 6.91, 24.2], [0.0, 5.56, 26.2], [1.94, 9.67, 26.16], [1.92, 8.35, 28.16], [0.02, 6.84, 28.26], [-0.0, 5.11, 30.03], [-6.0, 4.3, 30.12], [1.96, 9.17, 7.34], [3.92, 6.05, 7.37], [-1.95, 2.75, 8.59], [0.01, 1.4, 8.58], [3.92, 5.53, 10.51], [-1.95, 4.15, 10.51], [-1.95, 2.77, 12.47], [3.91, 6.91, 12.47], [3.91, 5.53, 14.42], [-1.96, 4.15, 14.42], [-1.96, 2.77, 16.38], [3.91, 6.91, 16.38], [-3.91, 5.53, 18.33], [-1.96, 4.15, 18.33], [-1.96, 2.77, 20.29], [3.91, 6.91, 20.29], [3.91, 5.53, 22.24], [-1.96, 4.15, 22.24], [-1.96, 2.77, 24.2], [3.91, 6.91, 24.2], [3.9, 5.52, 26.18], [-1.95, 4.17, 26.12], [-1.99, 2.68, 27.98], [3.84, 6.93, 28.12], [3.1, 5.98, 30.19], [-2.07, 3.94, 29.96], [-1.95, 3.64, 7.34], [0.01, 0.52, 7.37], [-0.31, 1.17, 43.06], [-4.5, 6.71, 42.65], [-1.91, 3.02, 42.02], [1.39, 3.02, 41.8], [4.05, 3.02, 41.21], [-0.5, 1.17, 40.76], [-6.04, 6.7, 40.01], [-2.9, 3.02, 39.59], [-0.28, 3.02, 38.94], [3.12, 3.01, 38.68], [5.71, 6.71, 38.07], [1.09, 1.18, 37.69], [-4.45, 6.7, 36.89], [-1.28, 3.02, 36.53], [1.33, 3.02, 35.87], [-3.1, 8.54, 35.61], [-0.47, 1.16, 35.02], [-5.14, 6.7, 34.6], [-2.72, 3.03, 33.85], [0.27, 3.0, 33.41], [2.92, 3.02, 32.76], [-1.44, 1.1, 32.63], [1.16, 1.17, 32.02], [-3.16, 6.96, 31.51], [-0.31, 8.55, 43.06], [3.32, 8.55, 42.65], [5.91, 4.86, 42.02], [-6.43, 4.86, 41.8], [-3.77, 4.86, 41.21], [-0.5, 8.55, 40.76], [1.78, 8.55, 40.01], [4.92, 4.86, 39.59], [-0.28, 10.39, 38.94], [-4.7, 4.86, 38.68], [-2.11, 8.55, 38.07], [1.09, 8.55, 37.69], [3.37, 8.54, 36.89], [6.53, 4.87, 36.54], [-6.47, 4.85, 35.9], [-3.09, 4.86, 35.63], [-0.46, 8.57, 35.05], [2.76, 8.56, 34.59], [5.02, 4.86, 33.83], [0.39, 10.36, 33.44], [-4.81, 4.85, 32.78], [-1.48, 8.52, 32.67], [1.18, 8.54, 31.98], [-3.25, 2.85, 31.6], [-0.31, 4.86, 43.06], [3.32, 4.86, 42.65], [-1.91, 6.7, 42.02], [1.39, 6.7, 41.8], [4.05, 6.71, 41.21], [-0.5, 4.86, 40.76], [1.78, 4.86, 40.01], [-2.9, 6.71, 39.59], [-0.28, 6.7, 38.94], [3.12, 6.7, 38.68], [-2.11, 4.86, 38.07], [1.09, 4.86, 37.69], [3.37, 4.86, 36.89], [-1.28, 6.71, 36.53], [1.36, 6.71, 35.89], [4.73, 6.71, 35.62], [-0.47, 4.87, 35.01], [2.74, 4.85, 34.61], [-2.9, 6.67, 33.8], [0.31, 6.76, 33.49], [3.01, 6.7, 32.81], [-1.47, 4.93, 32.59], [1.14, 4.94, 32.16], [4.58, 4.7, 31.53]], "relaxed_positions_A": [[-1.95, 8.28, 8.59], [0.01, 6.93, 8.58], [-3.9, 5.53, 10.51], [5.87, 4.15, 10.51], [-1.95, 8.3, 12.47], [-3.91, 6.91, 12.47], [-3.91, 5.53, 14.42], [-1.96, 9.68, 14.42], [-1.96, 8.3, 16.38], [-3.91, 6.91, 16.38], [3.91, 5.53, 18.33], [5.87, 4.15, 18.33], [-1.96, 8.3, 20.29], [-3.91, 6.91, 20.29], [-3.91, 5.53, 22.24], [5.87, 4.15, 22.24], [-1.96, 8.3, 24.2], [-3.91, 6.91, 24.2], [-3.92, 5.51, 26.11], [-1.95, 9.65, 26.2], [-1.93, 8.31, 28.21], [-3.92, 6.97, 27.98], [-3.94, 5.49, 29.81], [-1.46, 9.46, 30.32], [-1.95, 9.17, 7.34], [0.01, 6.05, 7.37], [1.96, 2.75, 8.59], [-3.9, 6.93, 8.58], [-7.81, 5.53, 10.51], [1.96, 4.15, 10.51], [1.96, 2.77, 12.47], [0.0, 1.38, 12.47], [0.0, 0.0, 14.42], [1.96, 4.15, 14.42], [1.96, 2.77, 16.38], [0.0, 1.38, 16.38], [0.0, 5.53, 18.33], [1.96, 4.15, 18.33], [1.96, 2.77, 20.29], [0.0, 1.38, 20.29], [0.0, 0.0, 22.24], [1.96, 4.15, 22.24], [1.96, 2.77, 24.2], [0.0, 1.38, 24.2], [-0.01, 11.04, 26.12], [1.93, 4.18, 26.13], [1.96, 2.77, 28.04], [0.01, 1.43, 27.99], [-0.02, 0.28, 30.03], [2.13, 3.84, 30.17], [1.96, 3.64, 7.34], [-3.9, 6.05, 7.37], [1.96, 8.28, 8.59], [3.92, 6.93, 8.58], [0.01, 5.53, 10.51], [-5.86, 4.15, 10.51], [1.96, 8.3, 12.47], [0.0, 6.91, 12.47], [0.0, 5.53, 14.42], [1.96, 9.68, 14.42], [1.96, 8.3, 16.38], [0.0, 6.91, 16.38], [0.0, 11.06, 18.33], [1.96, 9.68, 18.33], [1.96, 8.3, 20.29], [0.0, 6.91, 20.29], [0.0, 5.53, 22.24], [1.96, 9.68, 22.24], [1.96, 8.3, 24.2], [0.0, 6.91, 24.2], [-0.01, 5.56, 26.19], [1.93, 9.67, 26.15], [1.91, 8.33, 28.14], [-0.01, 6.83, 28.26], [-0.04, 5.12, 30.07], [-6.0, 4.28, 30.08], [1.96, 9.17, 7.34], [3.92, 6.05, 7.37], [-1.95, 2.75, 8.59], [0.01, 1.4, 8.58], [3.92, 5.53, 10.51], [-1.95, 4.15, 10.51], [-1.95, 2.77, 12.47], [3.91, 6.91, 12.47], [3.91, 5.53, 14.42], [-1.96, 4.15, 14.42], [-1.96, 2.77, 16.38], [3.91, 6.91, 16.38], [-3.91, 5.53, 18.33], [-1.96, 4.15, 18.33], [-1.96, 2.77, 20.29], [3.91, 6.91, 20.29], [3.91, 5.53, 22.24], [-1.96, 4.15, 22.24], [-1.96, 2.77, 24.2], [3.91, 6.91, 24.2], [3.9, 5.51, 26.16], [-1.95, 4.17, 26.12], [-1.97, 2.7, 27.98], [3.87, 6.94, 28.08], [3.2, 6.03, 30.18], [-2.13, 3.99, 29.95], [-1.95, 3.64, 7.34], [0.01, 0.52, 7.37], [-0.32, 1.17, 43.13], [-4.52, 6.7, 42.72], [-1.92, 3.01, 42.09], [1.38, 3.01, 41.87], [4.03, 3.01, 41.28], [-0.51, 1.17, 40.83], [-6.05, 6.7, 40.08], [-2.91, 3.01, 39.66], [-0.29, 3.01, 39.01], [3.1, 3.01, 38.75], [5.7, 6.7, 38.14], [1.08, 1.17, 37.77], [-4.46, 6.69, 36.96], [-1.28, 3.01, 36.57], [1.35, 3.01, 35.93], [-3.09, 8.54, 35.66], [-0.44, 1.16, 35.06], [-5.12, 6.69, 34.65], [-2.72, 3.03, 33.88], [0.29, 2.99, 33.4], [2.93, 3.01, 32.77], [-1.42, 1.1, 32.71], [1.16, 1.16, 32.0], [-3.11, 6.88, 31.53], [-0.32, 8.54, 43.13], [3.3, 8.54, 42.72], [5.9, 4.85, 42.09], [-6.45, 4.85, 41.87], [-3.79, 4.86, 41.28], [-0.51, 8.54, 40.83], [1.77, 8.54, 40.08], [4.91, 4.86, 39.66], [-0.29, 10.38, 39.01], [-4.72, 4.85, 38.75], [-2.12, 8.54, 38.14], [1.08, 8.54, 37.77], [3.36, 8.54, 36.96], [6.53, 4.87, 36.58], [-6.45, 4.85, 35.95], [-3.08, 4.85, 35.67], [-0.43, 8.56, 35.08], [2.78, 8.55, 34.64], [5.02, 4.84, 33.86], [0.41, 10.35, 33.44], [-4.76, 4.86, 32.82], [-1.44, 8.5, 32.68], [1.2, 8.52, 31.96], [-3.22, 2.84, 31.62], [-0.32, 4.85, 43.13], [3.3, 4.86, 42.72], [-1.92, 6.7, 42.09], [1.38, 6.7, 41.87], [4.03, 6.7, 41.28], [-0.51, 4.85, 40.83], [1.77, 4.85, 40.08], [-2.91, 6.7, 39.66], [-0.29, 6.7, 39.01], [3.1, 6.7, 38.75], [-2.12, 4.86, 38.14], [1.08, 4.86, 37.77], [3.36, 4.85, 36.96], [-1.29, 6.7, 36.57], [1.38, 6.71, 35.94], [4.75, 6.7, 35.66], [-0.45, 4.85, 35.05], [2.75, 4.84, 34.65], [-2.9, 6.67, 33.84], [0.36, 6.75, 33.51], [3.04, 6.68, 32.82], [-1.43, 4.94, 32.64], [1.17, 4.92, 32.17], [4.56, 4.68, 31.57]], "largest_force_eV_per_A": 0.032}, "notes_on_the_results": {"warnings": ["Alone, the slab of SiGe has states deep in its gap, as a face that isn't fully reconstructed does. Its bare levels, the dipole and the work may therefore be far from a real surface's, and so may the line-up where the crystals hardly bond."]}, "run_times": ["structure search with the learned potential PET-MAD and D3 (176 atoms): 260 s on 16 vCPUs (Intel Xeon).", "r²SCAN+rVV10 potentials and edges of a bulk crystal in our DFT code (2 atoms): 3 s on 16 vCPUs (AMD EPYC).", "HSE06 band edges of a bulk crystal in our DFT code (2 atoms): 4 s on 16 vCPUs (AMD EPYC).", "r²SCAN+rVV10 relaxation of a slab in our DFT code, 3 runs (72 to 176 atoms): 62 to 507 s each on 16 vCPUs (AMD EPYC, Intel Xeon).", "r²SCAN+rVV10 single point of a slab in our DFT code (176 atoms): 387 s on 60 vCPUs (Intel Xeon).", "r²SCAN+rVV10 single point of a slab in our DFT code, 2 runs (72 to 104 atoms): 44 to 119 s each on 16 vCPUs (AMD EPYC)."]}